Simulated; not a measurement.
{"formula": "KF3", "space_group": "P2_12_12_1", "property": "effective masses", "method": {"name": "r²SCAN without spin–orbit coupling or phonons, as the bare bands' conductivity masses, averaged over each edge's carriers at 300 K", "program": "The DFT code and BoltzTraP2 26.3.1"}, "notes": ["A carrier's mass is the harmonic mean over directions.", "The distance to the next band is the least at one k-point, among the states within 0.1 eV of the edge.", "A density-of-states mass gives the effective density of states at 300 K, and can lie under the conductivity mass where a band isn't parabolic.", "Values are capped at 50 mₑ. A heavier mass is only rough, and the interpolation's noise can make it far too light.", "Coordinates of k are in the reciprocal axes of the conventional cell.", "The remaining notes are on the crystal's structure and ground state.", "DFT overbinds the F₃⁻ ion. In our test of the free ion, F⁻ and F₂ bind by 1.03 eV in CCSD(T), but by 1.76 in r²SCAN and 1.24 in HSE06. So a crystal that holds it can seem more stable than it is, by about that difference for each ion. In our tests on three salts of Br₃⁻ and I₃⁻, which are measured from the solid halogens, r²SCAN and HSE06 differed by under 0.1 eV, against 0.6 to 0.7 for those of F₃⁻.", "The gap of a halide in r²SCAN is typically 25 to 35% too narrow, by our tests."], "caution": "Some of these results are doubtful; see the notes after them.", "structure": {"cell": {"a": 4.302, "b": 6.695, "c": 8.783}, "sites": [["K", "4a", 0.1431, 0.0277, 0.1331], ["F", "4a", 0.0256, 0.6336, 0.0804], ["F", "4a", 0.0974, 0.2107, 0.8448], ["F", "4a", 0.1971, 0.5362, 0.6221]], "relaxed_in": "r²SCAN", "starting_structure": "a guess, made by putting other elements into another crystal's structure, and relaxing or resizing it with learned potentials"}, "values": {"electron_mass_mₑ": "over 50", "electron_masses_by_direction_mₑ": {"along a": "over 50", "along b": "over 50", "along c": "over 50"}, "electron_density_of_states_mass_mₑ": 39, "effective_density_of_conduction_states_at_300_K_per_cm3": 6.1e+21, "conduction_bottom_at": "near k = (0.28, 0, 0)", "distance_to_the_next_conduction_band_eV": 0.0, "hole_mass_mₑ": 17, "hole_masses_by_direction_mₑ": {"along b": 13, "along a": 17, "along c": 26}, "hole_density_of_states_mass_mₑ": 11, "effective_density_of_valence_states_at_300_K_per_cm3": 9.7e+20, "valence_top_at": "Γ", "distance_to_the_next_valence_band_eV": 0.0}, "ground_state": {"method": "r²SCAN", "program": "dft", "energy_above_hull_meV_per_atom": 8, "magnetic_order": "none"}, "notes_on_the_results": {"notes": ["Electrons, whose edge lies at a point near k = (0.28, 0, 0): 62 mₑ along a, 73 along b and 130 along c, with a harmonic mean of 79. Their density-of-states mass, with all bands and valleys, is 39.0 mₑ. At the edge's own wavevector, the next band lies 0.05 eV higher. Among the states within 0.1 eV of the edge, that vertical distance falls to zero.", "HSE06 puts the valence top near k = (0.28, 0, 0), so the holes' masses may differ from these.", "The remaining notes are on the crystal's structure and ground state.", "The crystal lies 8 meV per atom above another structure of this formula, one built by analogy with a form of CsBr₃, in space group Pnma."], "on_the_method": {"known_error": "We have no test on bands as narrow as its electrons' and holes', whose masses depend strongly on the functional, and whose real carriers often hop as small polarons."}}, "run_times": {"this_property": ["r²SCAN single point with band energies (16 atoms, 40 k-points, bands at 48 k-points): 48 s on 4 vCPUs (Intel Xeon).", "r²SCAN single point with band energies, 3 runs (16 atoms, 40 k-points): from 13 s to 34 s (both of those: bands at 320 k-points) on 16 vCPUs, summing to 61 s.", "BoltzTraP2, band interpolation and Boltzmann transport (16 atoms, 14 bands, 95 irreducible k-points): 7 s on 4 vCPUs (AMD EPYC).", "Together these used 20 vCPU-minutes."]}}